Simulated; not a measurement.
{"formula": "Mg3Au4In7", "space_group": "C2/m", "property": "orbital make-up of the electronic states", "method": {"name": "r²SCAN, with Löwdin's projections of the states", "program": "our DFT code", "known_error": "In our tests on 61 crystals, our DFT code and VASP agreed within 0.05 eV on a centre and 1 point on a share nine times in ten, but another choice of orbitals often changes a share by 10 to 60% of itself, and typically moves a centre by 0.1 eV, or by 0.3 for an early metal's d and 0.7 for a metal's p."}, "notes": ["Our DFT code projects the states on free atoms' orbitals, made orthogonal by Löwdin's method, and our own script averages over energy, so counts and shares are approximate.", "A shell's centre is the mean energy of the middle 80% of its filled states, over all its element's atoms, and its marks are the means around their 10% and 90% points. Its count includes its share of the bonds, so a formally empty shell has one too.", "Energies are from the Fermi level, and states are counted down to −12 eV, or −17 for In 5s and In 5p. A shell may have gaps between its marks, so its centre is a mean and needn't be a level. Weight in a distant band can pull a mark far out, and the centre too.", "Densities of states are of both spins, and are converged to about 5%, except beside narrow peaks and in dips. Those at the Fermi level are averaged over about 0.1 eV, so beside a steep edge they take in its tail.", "The rest of the states lies in shells that aren't named, such as most elements' outer s, or in no orbital, as between the atoms. Most metals' empty p shells aren't projected on, so their neighbours' counts and shares take in part of that weight.", "These states are calculated without spin–orbit coupling, which would split Au 5d and In 5p."], "caution": "The crystal's structure or ground state is in some doubt; see the notes after the results.", "values": {"filled_shells": {"Au 5d": {"electrons_per_atom": 9.7, "centre_eV": -5.09, "lower_mark_eV": -6.0, "upper_mark_eV": -4.0}, "In 5s": {"electrons_per_atom": 1.3, "centre_eV": -5.23, "lower_mark_eV": -8.8, "upper_mark_eV": -1.2}, "In 5p": {"electrons_per_atom": 2.2, "centre_eV": -3.54, "lower_mark_eV": -7.6, "upper_mark_eV": -0.6}}, "states_at_the_fermi_level_per_eV_per_atom": 0.34, "mean_states_per_eV_per_atom_in_ranges_from_the_fermi_level": {"−1.5 to 0 eV": 0.36, "−0.3 to 0 eV": 0.32, "0 to 0.3 eV": 0.35, "0 to 1.5 eV": 0.34}, "shares_at_the_fermi_level_percent": {"In 5p": 53, "In 5s": 17, "Au 5d": 5, "the rest": 24}, "states_at_the_fermi_level_per_eV_per_atom_of_its_element": {"Au 5d": 0.063, "In 5s": 0.12, "In 5p": 0.36}}, "structure": {"cell": {"a": 18.394, "b": 3.297, "c": 11.507, "beta": 116.86}, "sites": [["Mg", "2a", 0, 0, 0], ["Mg", "4i", 0.2642, 0, 0.2946], ["Au", "4i", 0.1608, 0, 0.8126], ["Au", "4i", 0.3893, 0, 0.7959], ["In", "2c", 0, 0, 0.5], ["In", "4i", 0.1587, 0, 0.4426], ["In", "4i", 0.3286, 0, 0.9753], ["In", "4i", 0.5197, 0, 0.74]], "relaxed_in": "r²SCAN", "starting_structure": "a guess, made by putting other elements into a known structure and scaling its cell"}, "ground_state": {"method": "r²SCAN", "program": "our DFT code", "energy_above_hull_meV_per_atom": 127, "magnetic_order": "none"}, "notes_on_the_results": {"notes": ["Within 1.5 eV of the Fermi level the density of states, per eV and atom and averaged over about 0.1 eV, is highest (0.40) at +1.40 eV. Within 1.5 eV of the Fermi level it is lowest (0.28) at +0.65 eV.", "The remaining notes are on the crystal's structure and ground state.", "The crystal's relaxation moved far from the starting structure."]}, "run_times": {"this_property": ["Our DFT code, r²SCAN single point with density of states (14 atoms, 11×11×11 k-mesh, 21×21×21 k-mesh for the density of states): 12 min on 16 vCPUs (Intel Xeon)."]}}